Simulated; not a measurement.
{"formula": "LaGdIn6", "space_group": "P4/mmm", "property": "plasma frequency and Fermi velocity", "method": {"name": "r²SCAN", "program": "The DFT code and BoltzTraP2 26.3.1", "known_error": "In our tests on 28 metals, its plasma frequencies missed the measured ones by 13% in the median and were mostly too high, most of all in the magnets Fe and FeSn, at 1.7 and 2.6 times the measured."}, "notes": ["BoltzTraP2 interpolated the bands from 11788 irreducible k-points. The sums over the Fermi surface are at 300 K, without spin–orbit coupling. The plasma frequency is Drude's, unscreened. All electrons are taken to have one mean free path λ, which isn't calculated. Correlations that make electrons heavier are left out.", "These are the figures of the magnetic order that is given, and can change much with that order.", "The remaining notes are on the crystal's structure and ground state.", "r²SCAN can choose the wrong magnetic order in a metal."], "values": {"plasma_frequency_eV": 5.16, "rms_fermi_velocity_1e5_m_per_s": 7.3, "resistivity_times_mean_free_path_1e-16_ohm_m2": 14.7, "lowest_plasma_frequency_eV": 5.14, "highest_plasma_frequency_eV": 5.2, "resistivity_times_mean_free_path_along_best_axis_1e-16_ohm_m2": 14.6, "resistivity_times_mean_free_path_along_worst_axis_1e-16_ohm_m2": 14.7}, "structure": {"cell": {"a": 4.705, "c": 9.384}, "sites": [["La", "1a", 0, 0, 0], ["Gd", "1b", 0, 0, 0.5], ["In", "1c", 0.5, 0.5, 0], ["In", "1d", 0.5, 0.5, 0.5], ["In", "4i", 0, 0.5, 0.2567]], "relaxed_in": "r²SCAN", "starting_structure": "a guess, made by putting other elements into another crystal's structure, and relaxing or resizing it with learned potentials"}, "ground_state": {"method": "r²SCAN", "program": "dft", "energy_above_hull_meV_per_atom": 6, "magnetic_order": "antiferromagnetic"}, "notes_on_the_results": {"notes": ["The plasma frequency is 5.14 eV in the ab plane and 5.20 along c, with a root mean square of 5.16. On their own k-mesh, these sums have 0.50 states per eV and atom at the Fermi level.", "The resistivity times λ is 14.7 × 10⁻¹⁶ Ω m² in the ab plane and 14.6 along c, with a harmonic mean of 14.7."]}, "run_times": {"this_property": ["r²SCAN single point with band energies, 38 runs (16 atoms, 216 k-points, spin-polarised): from 74 s to 5.8 min (both of those: bands at 655 k-points) on 16 vCPUs, summing to 1.7 h.", "BoltzTraP2, band interpolation and Boltzmann transport, 5 runs (16 atoms, 16 bands): from 5 s (46 irreducible k-points) to 31 s (1,582 irreducible k-points) on 4 vCPUs (AMD EPYC), summing to 72 s.", "BoltzTraP2, band interpolation and Boltzmann transport, 2 runs (16 atoms, 16 bands): 86 s (4,310 irreducible k-points) and 9.9 min (11,788 irreducible k-points) on 32 vCPUs.", "Together these used 33 vCPU-hours."]}}